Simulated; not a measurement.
{"reaction": "TiBr4 + Zn(C2H5)2 → Ti(C2H5)Br3 + Zn(C2H5)Br", "what": "Exchange of ligands in the gas: Br on Ti changes places with C2H5 on the Zn of Zn(C2H5)2.", "about": "One reaction of two uncharged molecules in the gas. The first is a precursor for atomic layer or chemical vapour deposition, a fragment of one or the product of its earlier exchanges, and the other a co-reactant, etchant, by-product or radical that it may meet. Such reactions run where doses overlap, and are only analogues of those on a surface. The reaction was listed by rule, so the same pair may react faster in another way, and its molecules may never have been made. Each is taken as a monomer, though some, such as BH3 and many of Al's, dimerise. Formulas show which atoms are joined, and no multiple bonds.", "method": {"program": "PySCF 2.15.1, in Gaussian basis sets with density fitting. Elements beyond Kr have scalar-relativistic core potentials, and lighter ones no relativity.", "search": "The learned potential OrbMol-v2 searched each molecule's shapes, conformers and spins. It sought the path from random guesses with the bonds half made, and by drawing the free molecules together, and followed each saddle down on both sides. Isomers of one complex are taken to interconvert freely.", "structures": "The lowest few forms of each molecule and the lowest path's saddles were relaxed in ωB97X-D3(BJ), in def2-TZVP with def2-SVP on C and H. So were that path's intermediates, and the reactants' complex and the deepest one where the potential binds them by over 34 kJ/mol, in one whole spin. That functional also gave the harmonic vibrations (by finite differences), the dipoles, the Mayer bond orders and the Hirshfeld charges, whose free atoms are spherical, spin-restricted Hartree–Fock ones.", "energies": "Single points on those structures in def2-TZVPD, with no counterpoise correction. ωB97M-V is the main method, and each molecule has the spin that is lowest in it. Open shells are unrestricted, and so is a singlet saddle, pair's complex or molecule with a partly filled d shell, where ωB97X-D3(BJ) finds that lower. Those states were tested for stability only in that functional, from which the others start. The d⁰ molecules of Cr, Ru and Os were tested too, unless a doubt says otherwise, but are taken as open shells only where all four functionals prefer that by 8 kJ/mol or more, since exact exchange favours it. Other singlet molecules are restricted and untested. r²SCAN has no exact exchange, and usually puts barriers too low. Spin–orbit coupling is left out, but for the levels of free O, OH and halogen atoms, which are from separate first-order PBE0 runs in our DFT code.", "CCSD(T)": "On restricted Hartree–Fock orbitals with a frozen core, in def2-TZVPP, plus MP2's change on going to def2-QZVPP. It isn't extrapolated to a complete basis. Transition metals' outer s and p shells, and the d shells of Ga to Br and In to I, are correlated in these valence bases with no counterpoise correction, which overbinds their saddles and complexes (by up to 26 kJ/mol, or 39%, in a few tests in MP2).", "thermal_terms": "Ideal gases at 1 bar, of rigid rotors with unscaled harmonic vibrations, each in one conformer. The entropy of modes under about 100 cm⁻¹ is damped by Grimme's formula. All the methods share these terms.", "rates": "Transition-state theory from the free reactants over each saddle, with Eckart's tunnelling. That is in series with their meeting, as hard spheres 5 Å across, and with the products' parting, by detailed balance with such a meeting (or for a single product, with its falling apart at kT/h). They're forward rates, in the limit of high pressure, with any complex in a steady state. An error of 10 kJ/mol changes one eightfold at 300 °C. The shared entropies' error can be tenfold too, and isn't in the spread."}, "known_errors": ["Against measurements on small molecules, ωB97M-V missed three of our five marks. Its reaction enthalpies are off by 7 kJ/mol on average (8%) in 27 cases with no transition metal, which passed, and by 20 (24%) in 14 with one, which missed. Its 16 rates of abstraction are off threefold on average, which passed. Its 12 other rates are off twentyfold, and their changes between like cases by 106%, which missed. The worst are its only two of transition metals: Ti(NMe2)4 with NH3 is ten million times too slow, for no known reason, and Fe(CO)4 with H2, which changes spin, 20,000 times too fast. Its 20 activation energies are off by 7 kJ/mol (42%), which missed. In that order CCSD(T), which lacks that Ti case, is off by 6%, 16%, elevenfold, eightfold and 21%. Four more cases have no calculated rate. Nearly all the rates are of silanes and germanes, and none is of Mo, W, Ru, Rh or Ir, nor of an exchange between centres, a silylation, an addition to an oxo or a transfer of O.", "In 47 random cases with a rate, most of them small, a separate search from other random starts gave one over ten times higher in 1 (2%), by 300,000 times, and over ten times lower in 2.", "DFT refines only the potential's lowest saddle for a stage, unless that fails. "], "molecules": {"TiBr4": {"spin": "singlet", "reacting_bonds": ["Ti–Br 2.30 Å, order 1.24"], "dipole_D": 0.0, "symmetry_number": 12}, "Zn(C2H5)2": {"spin": "singlet", "reacting_bonds": ["Zn–C 1.96 Å, order 0.97"], "charges_e": ["Zn +0.48"], "dipole_D": 0.13, "symmetry_number": 2}, "Ti(C2H5)Br3": {"spin": "singlet", "reacting_bonds": ["Ti–C 2.01 Å, order 1.17"], "dipole_D": 2.22, "symmetry_number": 1}, "Zn(C2H5)Br": {"spin": "singlet", "reacting_bonds": ["Zn–Br 2.24 Å, order 1.04"], "charges_e": ["Zn +0.48"], "dipole_D": 2.51, "symmetry_number": 1}}, "reaction_enthalpy_at_298_K_kJ_mol": {"ωB97M-V": -41.2, "PW6B95-D3(BJ)": -30.8, "PBE0-D3(BJ)": -31.1, "r²SCAN-D4": -21.4, "CCSD(T)": -25.0, "range": "19.8 kJ/mol, 66% of their mean size", "signs": "agree"}, "of_which_zero_point_kJ_mol": -1.0, "reaction_entropy_at_298_K_J_mol_K": 18.0, "ωB97M-V_reaction_free_energy_at_1_bar_kJ_mol": {"100 °C": -48.1, "200 °C": -50.3, "300 °C": -52.5, "400 °C": -54.8}, "paths": [{"whole_spin": "singlet", "tries": 184, "path": "The lowest found. A lower one may exist.", "stages": [{"saddle_between": "an intermediate with both the old and the new bonds and the products' complex, by descents in DFT", "imaginary_mode_cm-1": "59i", "enthalpy_over_the_free_reactants_at_298_K_kJ_mol": {"ωB97M-V": -1.2, "PW6B95-D3(BJ)": -13.5, "PBE0-D3(BJ)": -5.7, "r²SCAN-D4": 5.7, "range": "19.2 kJ/mol, of values near zero", "signs": "differ"}, "of_which_zero_point_kJ_mol": 2.5, "entropy_at_298_K_J_mol_K": -185.4, "parting": ["Ti–Br 2.50 Å, order 0.82", "Zn–C 2.27 Å, order 0.33"], "forming": ["Ti–C 2.17 Å, order 0.82", "Zn–Br 2.53 Å, order 0.41"], "other_bonds_between_the_two": ["Ti–Zn 2.78 Å, order 0.14", "Br–Zn 2.59 Å, order 0.36"], "charge_on_the_first_reactants_atoms_e": -0.16, "structure_Å": "Ti 0.00 0.00 0.00; Br 0.05 1.32 1.97; Br -2.38 0.72 -0.26; Br -0.07 -2.03 1.36; Br 2.09 0.69 -0.81; Zn -2.11 -1.79 -0.21; C -3.62 -3.05 -0.23; H -3.23 -4.08 -0.19; H -4.14 -2.96 -1.20; C -4.60 -2.81 0.92; H -4.12 -2.93 1.90; H -5.02 -1.79 0.89; H -5.46 -3.51 0.89; C -0.40 -1.36 -1.64; H -0.92 -2.30 -1.91; H 0.65 -1.69 -1.50; C -0.54 -0.33 -2.76; H -1.58 -0.30 -3.13; H 0.15 -0.54 -3.59; H -0.31 0.71 -2.44"}], "lowest_complexes_found": [{"what": "the products' complex", "enthalpy_over_the_free_reactants_at_298_K_kJ_mol": {"ωB97M-V": -84.4, "PW6B95-D3(BJ)": -80.9, "PBE0-D3(BJ)": -75.6, "r²SCAN-D4": -56.7, "range": "27.7 kJ/mol, 37% of their mean size", "signs": "agree"}, "entropy_at_298_K_J_mol_K": -167.2, "parting": ["Ti–Br 2.64 Å, order 0.61", "Zn–C 4.95 Å, order 0.00"], "forming": ["Ti–C 2.03 Å, order 1.14", "Zn–Br 2.42 Å, order 0.57"], "other_bonds_between_the_two": ["Ti–C 2.51 Å, order 0.24", "Ti–H 2.17 Å, order 0.16", "Br–Zn 2.44 Å, order 0.55"], "charge_on_the_first_reactants_atoms_e": -0.25}]}], "rates": {"°C": [100, 200, 300, 400], "log10_rate_constant_cm3_per_molecule_and_s": {"ωB97M-V": [-16.0, -15.8, -15.7, -15.6], "PW6B95-D3(BJ)": [-14.2, -14.5, -14.6, -14.6], "PBE0-D3(BJ)": [-15.3, -15.3, -15.3, -15.2], "r²SCAN-D4": [-16.9, -16.6, -16.3, -16.1], "range": [2.7, 2.1, 1.7, 1.5]}, "ωB97M-V_log10_chance_per_collision": [-6.3, -6.2, -6.1, -6.1], "ωB97M-V_limited_at_300_°C_by": "a saddle", "ωB97M-V_tunnelling_factor_at_the_highest_saddle": [1.0, 1.0, 1.0, 1.0]}, "doubts": ["Some of these results are doubtful; see the notes after them."], "notes_on_the_results": {"doubts": ["In DFT the singlet path stops at an intermediate, and the rest of the way wasn't followed, so a higher saddle may have been missed.", "Its highest saddle lies below the free reactants in electronic energy, where transition-state theory overstates the rate. No barrier was sought on the way into the complex before it."]}, "run_times": ["search over shapes, conformers and spins, with the learned potential OrbMol-v2, 4 runs (5 to 15 atoms): 21 to 31 s each on 4 vCPUs (AMD EPYC, Intel Xeon).", "ωB97X-D3(BJ) relaxations and vibrations, and single points in four functionals, in PySCF, 3 runs (5 to 15 atoms): 303 to 907 s each on 8 vCPUs (AMD EPYC, Intel Xeon).", "ωB97X-D3(BJ) relaxations and vibrations, and single points in four functionals, in PySCF (9 atoms): 320 s on 4 vCPUs (AMD EPYC).", "search for a reaction's path, with the learned potential OrbMol-v2, 2 runs (20 atoms): 622 to 700 s each on 16 vCPUs (AMD EPYC, Intel Xeon).", "ωB97X-D3(BJ) saddle search and vibrations, and single points in four functionals, in PySCF (20 atoms): 36,585 s on 16 vCPUs (AMD EPYC).", "ωB97X-D3(BJ) relaxation of a complex, its vibrations, and single points in four functionals, in PySCF (20 atoms): 5,258 s on 16 vCPUs (AMD EPYC).", "CCSD(T) in a triple-zeta basis, and MP2 in that and a quadruple-zeta one, in PySCF, 3 runs (5 to 15 atoms): 474 to 1,568 s each on 16 vCPUs (AMD EPYC, Intel Xeon).", "CCSD(T) in a triple-zeta basis, and MP2 in that and a quadruple-zeta one, in PySCF (11 atoms): 1,912 s on 32 vCPUs (Intel Xeon)."]}